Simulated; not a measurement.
{"material": "amorphous As₅₀Ga₇S₄₃", "family": "chalcogenide glasses", "design": {"Ge": 0, "As": 50, "Sb": 0, "Si": 0, "Ga": 7, "chalcogens": {"S": 100}}, "nominal_atomic_percent": {"As": 50, "Ga": 7, "S": 43.0}, "method": "One small cell of this glass, which a learned potential quenched from the melt. r²SCAN-D3 in the DFT code relaxed the atoms without spin, in a cell whose volume the potential had set, and HSE06 was run on the result. A gap lies between a cell's highest filled and lowest empty levels at Γ. The gap without tail states leaves about four orbitals per hundred atoms out of each band. The formation energy is from the elements' crystals, with no correction. The quench is many orders of magnitude faster than any real melt's, and the glass has no hydrogen or pores, so a deposited film may be denser or lighter. This composition may crystallise or unmix when it is really melted. In tests r²SCAN-D3 lowered the potential's resting cells by 20 to 75 meV/atom, so the potential's structures are approximate.", "check_against_measurements": "None of these values has been checked against measurements.", "atoms_in_the_cell": {"As": 39, "Ga": 5, "S": 34}, "shows_crystalline_order": false, "formation_energy_ev_per_atom": -0.109, "r2scan_gap_ev": 0.487, "r2scan_gap_without_tail_states_ev": 1.621, "hse06_gap_ev": 0.725, "hse06_gap_without_tail_states_ev": 2.094, "relaxation": {"converged": true, "steps": 12, "energy_change_ev": -1.862, "largest_force_left_ev_per_angstrom": 0.03}, "structure_from_the_learned_potential": {"cubic_cell_side_angstrom": 12.691, "positions_angstrom": {"As": [[3.856, 0.189, 2.371], [12.203, 3.526, 12.492], [10.935, 8.787, 0.703], [9.4, 4.47, 6.87], [12.44, 11.614, 10.452], [3.192, 3.02, 0.542], [7.472, 1.496, 2.122], [12.074, 6.562, 7.875], [0.776, 5.91, 4.334], [5.429, 7.849, 0.49], [5.828, 9.456, 6.11], [1.756, 0.166, 9.625], [10.994, 8.299, 10.943], [7.499, 3.348, 8.558], [0.459, 5.964, 12.671], [10.829, 11.299, 6.804], [2.106, 7.461, 2.848], [6.294, 12.023, 2.519], [0.927, 2.093, 1.227], [9.671, 3.002, 9.79], [0.216, 7.856, 5.905], [6.931, 6.474, 1.958], [8.855, 7.601, 5.949], [9.589, 10.332, 10.328], [0.418, 9.246, 10.126], [3.702, 6.79, 10.383], [4.174, 7.102, 4.178], [7.513, 9.315, 0.19], [9.862, 0.656, 2.41], [0.346, 10.062, 1.148], [8.642, 3.79, 12.663], [1.81, 8.905, 12.154], [9.609, 1.634, 4.707], [8.853, 12.006, 5.335], [3.44, 8.715, 6.241], [4.403, 3.377, 9.93], [5.442, 9.16, 3.627], [9.607, 6.617, 8.104], [11.987, 4.345, 6.747]], "Ga": [[0.383, 1.266, 7.878], [5.426, 0.518, 7.998], [4.038, 10.505, 9.832], [2.143, 2.723, 4.471], [2.919, 11.932, 6.062]], "S": [[3.811, 2.152, 8.156], [1.285, 0.881, 5.741], [7.5, 8.307, 3.215], [4.622, 8.415, 9.144], [0.341, 3.061, 3.126], [2.403, 3.351, 11.11], [8.811, 1.826, 11.513], [2.316, 11.1, 8.238], [5.114, 12.336, 5.907], [7.629, 9.232, 10.628], [2.325, 5.806, 1.296], [4.098, 2.198, 3.365], [11.717, 6.804, 1.512], [10.884, 0.515, 7.975], [2.541, 10.115, 4.73], [3.242, 10.573, 11.972], [9.419, 10.01, 8.086], [5.364, 5.388, 3.158], [11.277, 8.748, 4.83], [5.664, 12.022, 9.885], [3.947, 5.263, 8.746], [0.127, 3.421, 8.597], [4.015, 0.92, 0.224], [6.587, 11.401, 0.356], [9.541, 11.265, 3.291], [9.147, 5.618, 4.893], [10.483, 3.603, 1.291], [12.449, 11.918, 12.678], [7.51, 2.34, 4.212], [2.387, 4.809, 5.47], [5.56, 6.234, 11.613], [7.583, 1.339, 7.688], [6.645, 7.351, 6.603], [9.516, 4.981, 10.922]]}}, "structure_relaxed_by_dft": {"cubic_cell_side_angstrom": 12.691, "positions_angstrom": {"As": [[4.022, 0.241, 2.407], [12.06, 3.461, 12.547], [11.037, 8.946, 0.731], [9.44, 4.647, 7.126], [12.271, 11.995, 10.536], [3.263, 3.068, 0.576], [7.715, 1.439, 2.055], [12.095, 6.472, 8.016], [0.741, 5.521, 4.292], [5.477, 7.814, 0.511], [5.775, 9.183, 6.228], [1.786, 0.179, 9.693], [10.808, 8.579, 10.956], [7.697, 3.375, 8.448], [0.212, 5.923, 12.457], [10.787, 11.343, 6.937], [1.613, 7.283, 2.67], [6.417, 12.074, 2.539], [0.973, 2.231, 1.303], [9.673, 2.997, 9.984], [0.211, 7.441, 5.892], [6.776, 6.416, 2.076], [8.784, 7.594, 5.927], [9.303, 10.504, 10.426], [0.004, 9.678, 9.901], [3.88, 6.848, 10.41], [3.917, 7.452, 3.697], [7.474, 9.387, 0.276], [10.051, 0.51, 2.389], [0.547, 9.989, 0.917], [8.515, 3.714, 0.161], [1.566, 8.949, 11.654], [9.734, 1.532, 4.696], [8.924, 11.929, 5.301], [3.383, 8.281, 6.018], [4.431, 3.375, 9.897], [5.62, 9.385, 3.675], [9.645, 6.885, 8.195], [11.953, 4.252, 6.867]], "Ga": [[0.491, 1.19, 7.888], [5.53, 0.622, 7.892], [4.202, 10.501, 9.746], [2.29, 2.572, 4.607], [2.988, 11.814, 6.215]], "S": [[3.947, 2.287, 7.996], [1.393, 0.745, 5.74], [7.5, 8.193, 3.272], [4.628, 8.411, 8.966], [0.427, 3.07, 3.29], [2.439, 3.341, 11.135], [8.429, 1.862, 11.542], [2.376, 11.097, 8.353], [5.11, 12.288, 5.906], [7.464, 9.183, 10.736], [2.179, 5.908, 0.998], [4.194, 2.252, 3.442], [11.488, 6.775, 1.311], [10.941, 0.72, 7.792], [2.493, 10.016, 4.86], [3.242, 10.415, 11.795], [9.143, 10.247, 8.164], [5.118, 5.613, 3.399], [11.505, 8.704, 5.002], [5.757, 12.079, 9.744], [4.129, 5.318, 8.778], [0.313, 3.358, 8.572], [4.087, 0.973, 0.249], [6.37, 11.412, 0.378], [9.799, 11.155, 3.344], [9.168, 5.488, 5.064], [10.444, 3.512, 1.426], [12.486, 11.947, 0.085], [7.714, 2.367, 4.109], [2.406, 4.683, 5.535], [5.801, 6.33, 11.561], [7.706, 1.363, 7.58], [6.622, 7.097, 6.498], [9.406, 4.964, 11.108]]}}, "run_times": ["a learned potential's quench at 0.5 K/ps in LAMMPS, 4 melts to a run, 4 runs (400 atoms): 8,816 to 9,483 s each on 4 vCPUs (AMD EPYC).", "a learned potential's quench of 6 small cells in LAMMPS (80 atoms): 306 s on 4 vCPUs (AMD EPYC).", "r²SCAN-D3 relaxation, 6 runs (78 to 80 atoms): 108 to 308 s each on 16 vCPUs (AMD EPYC, Intel Xeon).", "r²SCAN-D3 single point, 6 runs (78 to 80 atoms): 7 to 16 s each on 16 vCPUs (AMD EPYC, Intel Xeon).", "HSE06 single point, 6 runs (78 to 80 atoms): 20 to 50 s each on 16 vCPUs (AMD EPYC, Intel Xeon)."]}